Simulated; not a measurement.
{"formula": "Gd6Al2SiS14", "space_group": "P3", "property": "magnetic ground state among collinear orders", "method": {"name": "r²SCAN", "program": "dft", "known_error": "On compounds whose moments are Gd's in our tests, it told rightly whether a magnet has a net moment or is an antiferromagnet in 74 of 88, and gave a net moment to 14 of the 68 antiferromagnets. Its competing phases and elements may have used any of our builds. Put on one zero, their energies agreed within 0.13 meV per atom in nine of ten, but about one magnetic run in fifty ended in another state."}, "notes": ["The moments are spins alone, and a site's is that within a sphere whose radius is about 0.4 of its atom's shortest bond.", "A label such as Gd1 counts that element's sites, in the structure's order.", "The gap in r²SCAN is typically 20 to 30% too narrow, by our tests."], "caution": "Some of these results are doubtful; see the notes after them.", "values": {"magnetic_order": "ferrimagnetic", "kind_of_order_is_decided_in_this_method": false, "net_moment_μB_per_formula_unit": 0.0, "site_moments_μB": {"Gd1": [6.97, -6.97], "Gd2": [6.97, -6.97]}, "list_of_orders": [{"order": "the ground state's order (spins opposed in 1/3 of the Gd1–Gd2 pairs at 4.20 Å, 1/3 at 4.28 Å, all at 5.43 Å, 2/3 of the Gd2–Gd2 pairs at 5.46 Å and 2/3 of the Gd1–Gd1 pairs at 5.47 Å)", "energy_meV_per_magnetic_atom": -1.4}, {"order": "spins opposed in all of the Gd1–Gd2 pairs at 4.20 Å, 1/3 at 4.28 Å, 1/3 at 5.43 Å, 2/3 of the Gd2–Gd2 pairs at 5.46 Å and 2/3 of the Gd1–Gd1 pairs at 5.47 Å", "energy_meV_per_magnetic_atom": -1.4}, {"order": "spins opposed in 1/3 of the Gd1–Gd2 pairs at 4.20 Å, all at 4.28 Å, 1/3 at 5.43 Å, 2/3 of the Gd2–Gd2 pairs at 5.46 Å and 2/3 of the Gd1–Gd1 pairs at 5.47 Å", "energy_meV_per_magnetic_atom": -1.4}, {"order": "parallel spins", "energy_meV_per_magnetic_atom": 0}]}, "structure": {"cell": {"a": 9.836, "c": 5.866}, "sites": [["Gd", "3d", 0.1082, 0.2992, 0], ["Gd", "3d", 0.4681, 0.4358, 0.5163], ["Al", "1a", 0, 0, 0.5871], ["Al", "1b", "1/3", "2/3", 0.7116], ["Si", "1c", "2/3", "1/3", 0.0944], ["S", "1a", 0, 0, 0.212], ["S", "1c", "2/3", "1/3", 0.7347], ["S", "3d", 0.0983, 0.5727, 0.9449], ["S", "3d", 0.183, 0.4263, 0.4818], ["S", "3d", 0.2393, 0.1476, 0.7405], ["S", "3d", 0.4399, 0.1886, 0.2378]], "relaxed_in": "r²SCAN", "starting_structure": "a guess, made by putting other elements into another crystal's structure, and relaxing or resizing it with learned potentials"}, "ground_state": {"method": "r²SCAN", "program": "dft", "energy_above_hull_meV_per_atom": 0}, "notes_on_the_results": {"notes": ["By their coarse meshes of k-points, the list's energies can be several meV off.", "The magnetic order is undecided, since the lowest states are too close to rank with confidence. One of them has a net moment of 14.0 μB per formula unit, and the values are for another. Its opposed Gd moments are equal, as in an antiferromagnet, and it counts as ferrimagnetic only because no symmetry relates their sites. Spins are opposed in 1/3 of the Gd1–Gd2 pairs at 4.20 Å and in 1/3 at 4.28 Å. The pairs that S bridges at over 140° are Gd–S–Gd at 5.43 Å (146°) and 5.54 Å (141°), all opposed; and Gd–S–Gd at 5.46 Å (158°), 2/3 opposed.", "This is the lowest state found from 17 collinear starts. The list's distances and energies, per Gd, are from rougher runs with fewer k-points, on the structure relaxed from parallel spins. With the full k-points, and relaxed only where that promised a gain, this state lies 1.4 meV per Gd below parallel spins. Relaxing this order promised next to no gain, so its structure is the one to which the parallel start relaxed. The list leaves out further states, from −1.4 up."]}}